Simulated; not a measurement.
{"material": "ZrO2 with Ge on 12.5% of the cation sites, as a (111) film at -2% biaxial strain", "wanted": "its polar phase's reversal", "method": "Plane-wave PAW r²SCAN+rVV10 relaxations, in a cell of 96 sites, from starts that the learned potential PET-MAD proposed.", "no_result": "No stress-free polar phase was found for this composition, so there was no plane from which to strain a film.", "run_times": ["one phase's search with PET-MAD, and its r²SCAN+rVV10 relaxations, 5 runs (96 atoms): 209 to 583 s each on 4 vCPUs (AMD EPYC).", "one phase's search with PET-MAD, and its r²SCAN+rVV10 relaxations, 5 runs (96 atoms): 208 to 517 s each on 8 vCPUs (AMD EPYC)."]}